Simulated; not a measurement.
{"film": "amorphous In–Ga oxide (In:Ga = 1:5)", "defect": "one Cl in place of an O", "series": "Cl atoms in place of O in amorphous In–Ga oxide (In:Ga = 1:5), from site to site", "method": "Plane-wave PAW DFT in our DFT code, at the one k-point (¼, ¼, ¼) and at the film's own fixed lattice. r²SCAN found the structures, with the middle of a smooth cutoff at 330 eV in the searches and then at 540 eV. HSE06, DD-PBE0 and HISS are single points at those structures, at 510 eV. DD-PBE0 has 1/ε∞ = 0.298 of exact exchange, by the film's calculated ε∞, and HISS is a double range-separated hybrid. An even number of electrons was relaxed without spin, and then tested for a lower magnetic state in r²SCAN, but not in the hybrids. \"HSE06, relaxed\" is no single point, but has each structure converged again in HSE06. At each charge DFT relaxed starting structures about the site. Where a first round of those gave a form of the wanted sort, with an even number of electrons, a learned potential proposed more. The lowest form of that sort was taken, which needn't be the lowest in the cell. Where hops were searched, it then settled, step by step, into any lower minimum that it reaches with its charge kept, either over less than 0.2 eV or, if that minimum is no hop away, by a way no higher than its lowest hop. The film wasn't annealed about it. At +1 it's the ion Cl⁻ at the chosen O's site, or within 2.5 Å of it. At −1, r²SCAN searched for a form that traps two further electrons on metals, of which one lies within 4.2 Å of that site or of the ion. Where there is none, or the level (+1/−1) lies over the conduction edge, it's a shallow donor as far as this search shows, and any such trap is at most metastable. Its starts had the ion at or beside its site, so that form and level are for an ion that has had no time to diffuse away. Parting into a neutral vacancy and a distant ion is often lower, and is estimated apart, where both were calculated. That adds the vacancy's formation energy to that of the added ion that is its cell's lowest in r²SCAN, with no interaction or barrier. Charge 0 wasn't searched, since all three traps of one electron that we tested gave it to the band in a larger cell. A hop moves the defect by over 1.5 Å, or changes which anions are bonded to each other. It keeps its charge all the way, and in r²SCAN has a barrier back of at least 0.15 eV. Ways on which the charge leaves for a band weren't aimed at, and don't count. A move of under 2.5 Å counts only if the ion both loses a metal and gains one. Changing places with an O was hardly searched. A hop may only cross the void that it's in, and leaving that can take several times as much, so the lowest doesn't show how mobile it is. Its hops were aimed at places between the film's atoms. Most leave its own site vacant, though an O may move in. Those by way of a second vacancy, which may be far lower, weren't searched. A hop's barrier is r²SCAN's highest saddle over the start, with no zero-point energy or correction for images. Where it has several, those within 0.1 eV of that one were tested too, and some lower ones, as where its prefactor is large. Its rate adds the waiting time over any of them that lengthens the wait by a quarter or more in some method. An untested one may still be the slowest. A rate is along that one way, and counts no time in any minimum but the start. A hop's end may fall further. A single hop may be undone, so these aren't the activation energies of diffusion. Climbing-image nudged elastic bands (NEBs) ran towards the likeliest neighbouring minima. A saddle was sought at each hump, and any that converged was relaxed down both sides, until saddles, or NEBs with no hump, joined the two ends, or a few rounds had run. The lowest hops found are given, with each sort of end in turn. Rates are from harmonic transition-state theory with quantum modes and no thermal expansion, times Skodje and Truhlar's tunnelling factor for a parabolic barrier. A prefactor is one saddle's rate divided by exp(−barrier/kT), so it includes the zero-point energy, which the barrier leaves out. Every method's rate has r²SCAN's prefactor, in which any other mode within 15 cm⁻¹ of zero counts as 15. The modes are the whole cell's, at the lower cutoff. Structures and charges are r²SCAN's. A way that was still unjoined after a few rounds of NEBs was dropped, unless those put it under every joined hop, in which case more were run. In, Ga and Zn count as bonded to O, F or N within 2.65, 2.35 and 2.5 Å, and to Cl within 0.35 more. Two anions are bonded within 2.1 Å, or 2.3 with Cl. A metal's count of O leaves out an added O₂. Its bond to O is broken or made if it passes that length by 0.15 Å on both sides.", "film's_making": "The film is modelled by 8 cubic, periodic and stoichiometric cells of 180 atoms, with no surface and no hydrogen of their own. A learned potential cooled each from a melt, at 10 K/ps from 1,900 to 700 K, at no pressure. r²SCAN relaxed the cells to zero pressure, though a cube keeps a shear stress of about 1 GPa, and aged them: it put a vacancy (neutral, and +2) or a proton at each O, or a hydride beside each metal atom, relaxed, undid that and relaxed again, and kept any form that was over 0.04 eV lower with no O–O or metal–metal bond. A wider search can still find lower ones. A sputtered or ALD film isn't made so, and its structure may differ.", "known_errors": "At 14 sites of seven such defects in two compositions, r²SCAN's search was repeated with about twice the starts and paths. Two, of F and Cl in an O's place, found lower starts and hadn't ended. Of the others' 14 lowest barriers, eight stayed within 0.05 eV, and six fell, by 3 to 23%, so a lower hop is often missed. Converged again in cells four times as large, in r²SCAN at the lower cutoff, 13 barriers moved by 0.06 eV (root mean square; 4% of their mean), and one of them by about 20%. Another, which moves 26 atoms, didn't converge there. At the same structures, 94 r²SCAN barriers, none of them O₂'s, differed in VASP by 0.05 eV (root mean square; 4% of their mean), and the oxide ion's by 9%. Against the RPA at the same structures, 131 barriers of F, Cl, N₂ and the oxide ion differed by 8% in r²SCAN, 4% in HSE06, 5% in DD-PBE0 and 14% in HISS (root mean squares, over their mean of 1.3 eV). These defects' prefactors weren't tested, and nor was the harmonic approximation.", "lab_check": "We know of no measured barrier or rate that is surely this defect's, so these values are unchecked.", "cell": {"atoms": "In12 Ga60 O108", "side_Å": 12.96, "film's_density_g/cm³": 5.5}, "site": "cell 5, site 147 (Ga3), an O that was chosen at random, apart from its cell's others", "charges": [{"charge": "+1", "start": {"it_is": "a chloride ion", "its_anions": [{"atom": "Cl", "its_metals_(and_how_many_O_each_has)": "Ga at 2.19 Å (3 O), Ga at 2.37 Å (4 O), Ga at 2.63 Å (5 O)", "Bader_charge_e": -0.59}]}, "search": "18 relaxations at neighbouring places, 27 NEBs and 20 saddles, some of which may be the same", "hops": [{"hop": "Cl moves to another place", "its_move_Å": 4.48, "its_metals": {"kept": "none", "lost": "Ga3", "gained": "InGa2"}, "from_its_site_at_the_start_and_the_end_Å": [0.6, 4.8], "an_O_ends_within_1_Å_of_where_it_was": false, "saddles_on_the_way": 2, "film's_change": {"furthest_move": "Cl by 4.48 Å", "move_over_0.5_Å": "1 Cl, 13 O, 7 Ga and 1 In", "bonds_broken": "1 In–O and 6 Ga–O", "bonds_made": "2 In–O and 12 Ga–O"}, "saddle": {"its_unstable_mode_moves_most": "Cl", "its_anions": [{"atom": "Cl", "its_metals_(and_how_many_O_each_has)": "Ga at 2.48 Å (3 O), Ga at 2.51 Å (4 O), In at 2.70 Å (5 O)", "Bader_charge_e": -0.66}], "atoms_within_3.5_Å_of_the_moving_Cl_xyz": "Cl 0.00 0.00 0.00; Ga 0.14 1.69 -1.81; Ga 2.06 -0.31 1.40; In -2.38 1.28 0.08; O -1.64 1.13 -1.91; O 0.88 0.17 -2.63; O -1.52 1.30 2.06; O 2.62 -1.18 -0.19; O 1.67 1.44 1.90; O -2.74 -0.92 0.87; Ga -0.66 -1.07 -2.76; O 1.08 -1.43 2.45; Ga 2.48 -0.32 -1.88; Ga -2.06 -0.38 2.56; Ga 0.09 2.06 2.81", "imaginary_wavenumber_cm⁻¹": 56}, "end": {"it_is": "a chloride ion", "its_anions": [{"atom": "Cl", "its_metals_(and_how_many_O_each_has)": "In at 2.62 Å (5 O), Ga at 2.63 Å (5 O), Ga at 2.63 Å (4 O)", "Bader_charge_e": -0.69}]}, "end_over_the_start_eV": {"r²SCAN": 0.84, "HSE06": 1.14, "DD-PBE0": 1.29, "HISS": 1.64, "HSE06, relaxed": 1.15}, "barrier_eV": {"r²SCAN": 1.65, "HSE06": 1.8, "DD-PBE0": 1.89, "HISS": 2.15, "HSE06, relaxed": 1.8}, "barrier's_range_across_methods": {"eV": 0.49, "percent_of_their_mean": 27}, "zero-point_change_eV": -0.1, "rates": {"100 °C": {"prefactor_THz": 1200.0, "log10_of_the_rate_per_second": {"r²SCAN": -7.2, "HSE06": -9.3, "DD-PBE0": -10.4, "HISS": -13.9, "HSE06, relaxed": -9.3}, "range_in_decades": 6.7}, "250 °C": {"prefactor_THz": 790.0, "log10_of_the_rate_per_second": {"r²SCAN": -1.0, "HSE06": -2.5, "DD-PBE0": -3.3, "HISS": -5.8, "HSE06, relaxed": -2.5}, "range_in_decades": 4.8}, "400 °C": {"prefactor_THz": 670.0, "log10_of_the_rate_per_second": {"r²SCAN": 2.5, "HSE06": 1.3, "DD-PBE0": 0.7, "HISS": -1.2, "HSE06, relaxed": 1.3}, "range_in_decades": 3.7}}, "notes": ["Much of the cell rearranges on the way, so its barrier and prefactor may depend strongly on the cell's size."]}], "barriers_of_the_other_hops_that_were_found,_in_r²SCAN_at_the_lower_cutoff_eV": [2.38, 3.41], "notes": ["r²SCAN's search also met a minimum 1.00 eV under the start, with the defect 2.7 Å away and 12 of the atoms moved by over 0.5 Å."]}], "note_on_the_runs": "A run of rough relaxations has up to four, with the time of all and the steps of the longest.", "run_times": ["rough r²SCAN relaxations of a search, in our DFT code, 5 runs (180 atoms): 412 to 1,328 s each on 4 vCPUs (AMD EPYC, Intel Xeon).", "rough r²SCAN bands, with their saddles and descents, in our DFT code, 27 runs (180 atoms): 345 to 9,044 s each on 4 vCPUs (AMD EPYC, Intel Xeon).", "r²SCAN saddle search and single point, in our DFT code (180 atoms): 196 s on 8 vCPUs (AMD EPYC).", "single points in HSE06, DD-PBE0, HISS, with the search for lower states, in our DFT code, 2 runs (180 atoms): 46 to 53 s each on one H100.", "HSE06 saddle search and single point, in our DFT code (180 atoms): 34 s on one H100.", "r²SCAN relaxation and single point, in our DFT code (180 atoms): 398 s on 8 vCPUs (Intel Xeon).", "HSE06 relaxation and single point, in our DFT code (180 atoms): 27 s on one H100.", "the whole cell's rough r²SCAN force constants, by finite differences, in our DFT code, 2 runs (180 atoms): 200 to 240 s each on one H100."]}